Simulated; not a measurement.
{"property": "local vibrational modes of a defect", "host": "α-Al₂O₃", "formula": "Al2O3", "defect": "C on a site of O paired with an interstitial H", "symbol": "C_O–H_i", "charge": "+3", "space_group_of_the_host": "R-3c", "series": ["Local modes of an interstitial H paired with another defect, in α-Al₂O₃", "Local modes of C_O–H_i in α-Al₂O₃, by charge", "Local modes of C_O–H_i(+3) across hosts"], "method": "Every value is calculated by DFT, and not measured, in the plane-wave PAW program VASP 6.6.1, and is in the meta-GGA r²SCAN unless it's under another method's name. The cell has 80 sites, on the lattice of r²SCAN in our DFT code, with one mean-value k-point, a cutoff of 500 eV and the PAW files Al, C_GW_new, H_GW and O_GW_new. Its charge has a uniform background, and its forces no correction for that. Each run began with a rough one in PBEsol, from neutral atoms, whose mismatch in charge can set off a BRMIX warning there. The form and spin that it starts from were the lowest at this charge in HSE06, in a search of many sites, shapes and spins in our DFT code, on an earlier build, in which this charge is stable for some Fermi levels. That leaves out states whose carrier spreads into the host's bands. Such a search misses a lower form in about 4% of cases. r²SCAN relaxed that start, and moved each light atom (H#2 and C#1) by ±0.02 Å along three axes. The other force constants began as the perfect supercell's in r²SCAN, with guessed springs for new bonds. Those that a local mode needs were then calculated, by further moves along it, until at least 95% of it lay along calculated moves. That analysis is by our own code. To compare methods, the screened hybrid HSE06 and the GGAs PBEsol and RPBE were each set to relax the defect in that cell, and to move it there along the highest of those modes, up to three (only the highest of a degenerate set), allowing for a small change in their shape. All keep that one lattice. Each method's own would change its values. A stretch's anharmonic levels solve Schrödinger's equation on r²SCAN's curve along that mode alone. That leaves out its coupling to bends, rotation and the neighbours' own motion, which matters most for H between two atoms or in a strong hydrogen bond. There is no dispersion term, spin–orbit coupling, temperature or zero-point expansion of the lattice.", "lab_check": "For modes of H, r²SCAN passed a check against 43 measured lines, mostly stretches, in Si, Ge, III–V and II–VI compounds and oxides. Taking the anharmonic fundamental where one is given, it was 3.3% off on average and 12% at worst, and its changes between defects in one host were 15% off, with the right sign in all 61 that were over 3%. Ten of those stretches have only a harmonic value, which was 5% too high on average. With the same anharmonic shifts, HSE06 was about 4% off (mostly too high), PBEsol 6% (mostly too low) and RPBE 3%. For modes of heavier atoms, r²SCAN passed a check against 45 measured lines in semiconductors, with none in an oxide. It found no mode for one. Its harmonic values of the rest were 2.0% off on average and 9% at worst, and its changes between defects in one host were 8% off, with the right sign in 269 of the 270 that were over 3%. HSE06 was about 2% off, and PBEsol and RPBE 3 to 4% too low. Over both H and heavier atoms, 45 isotope shifts were 4.6% off. Most of the measured lines were read in abstracts, reviews and tables, and no mode in a gap of the host's bands was among them.", "known_error": "In 95 defects in oxides, nitrides and other crystals with wide gaps, a cell of about twice this size changed local modes by 0.5% on average and 2.6% at most, but for one that relaxed otherwise. A 2×2×2 k-mesh changed those of about 120 defects by 0.2% on average and 3% at most. Harder PAW files at 950 eV changed 115 defects' modes by 0.5% on average and 7% at most. Moving every atom changed three defects' by at most 0.2%. A mode near a band's edge can count as local in one cell and not in another, and one can be missed if it's weakly localised, above all in a gap, or if it lies mostly on a displaced neighbour. Under 1,000 cm⁻¹ HSE06's values, which come from its forces, are now and then rough. ", "definitions": "A local mode here lies outside the perfect crystal's phonon bands (over 1% above their top, or in a gap and 2.5% clear of them), and has at least 30% of its kinetic energy on the light atoms and their neighbours. The defect's other atoms may have modes of their own, which are given apart, and only where they were calculated and lie over 2% above the bands. The point group is that of the atoms within about 3 Å of the defect, to 0.05 Å. Modes that it makes degenerate are given as one, at their mean, since the cell's shape and its k-points can split them, and can lower the point group too. Wavenumbers are harmonic unless they're called anharmonic, and are for each element's commonest isotope. Whether a mode shows in infrared absorption or Raman scattering isn't calculated. A light atom's force constants and own wavenumbers are with every other atom held, along its three principal axes, and aren't lines of a spectrum. Its quartiles are those of the wavenumbers among which its kinetic energy along that axis is shared once all atoms move. Inside the host's bands these are rough, since they rest mostly on the perfect crystal's force constants, and are no sharp lines. A small v is a vacancy.", "structure_in_r²SCAN": {"shape": "One C lies between the sites, with 1 H at 1.06 Å, 2 O at 1.47 to 1.51 Å and 2 Al at 2.14 to 2.24 Å. One H lies between the sites, with 1 C at 1.06 Å, 1 Al at 1.81 Å and 5 O at 1.84 to 2.07 Å. A 4-fold site of O is empty, 1.33 Å from the C and 1.92 Å from the H. Those two atoms are 1.06 Å apart.", "point_group": "C1", "atoms_Å": {"C#1": "0.000 0.000 0.000", "H#2": "0.482 -0.900 -0.295", "O#3": "1.063 0.540 0.859", "O#4": "-0.972 -0.633 0.965", "Al#5": "0.609 -0.959 -2.101", "Al#6": "-2.023 0.672 -0.209", "Al#7": "0.458 2.177 0.270"}, "largest_force_left_eV/Å": 0.004}, "electrons_in_r²SCAN": {"net_spin_μB": 0, "least_gap_within_one_spin_at_the_k_point_eV": 6.21, "energies_of_other_net_spins_above_it_unrelaxed_eV": {"2 μB": 5.63}}, "top_of_the_host's_phonon_bands_in_r²SCAN": "877 cm⁻¹, from the force constants of a perfect cell of 190 sites. Those lack the long-range field of the longest longitudinal optical waves, which may lie higher, or in a gap. Without that field a gap among the optical bands can also close, and a mode in it then isn't listed.", "local_modes": [{"r²SCAN_wavenumber_cm⁻¹": 3317, "degeneracy": 1, "lies": "278% above the host's phonon bands", "motion": "It mainly stretches C#1–H#2.", "shares_of_its_kinetic_energy": {"H#2": 0.93, "C#1": 0.07}, "moves_for_a_longest_of_1": {"C#1": "-0.04 0.06 0.03", "H#2": "0.44 -0.83 -0.35"}, "changes_of_bonds_with_those_moves": {"C#1–H#2": 1.07, "H#2–Al#5": -0.41}, "direction_of_H#2's_move": "70° from the c axis", "isotopes_in_r²SCAN": [{"change": "D in place of H at H#2", "wavenumber_cm⁻¹": 2427, "shift_cm⁻¹": -889.6, "ratio_of_H's_to_D's": 1.367}, {"change": "¹³C in place of ¹²C at C#1", "wavenumber_cm⁻¹": 3308, "shift_cm⁻¹": -8.5}], "anharmonic_in_r²SCAN": {"fundamental_cm⁻¹": 3196, "change_from_the_harmonic_%": -3.6, "first_overtone_cm⁻¹": 6269, "fundamental_with_D_cm⁻¹": 2363, "ratio_of_H's_to_D's": 1.353, "change_in_C#1–H#2_in_Å_and_energy_in_eV": ["-0.265 2.340", "-0.133 0.434", "0.000 0.000", "0.133 0.261", "0.265 0.826", "0.398 1.491"]}, "by_method_cm⁻¹": {"r²SCAN": 3317, "HSE06": 3345, "PBEsol": 3128, "RPBE": 3223}, "methods'_range_as_%_of_their_mean": 6.7}, {"r²SCAN_wavenumber_cm⁻¹": 1647, "degeneracy": 1, "lies": "88% above the host's phonon bands", "motion": "H#2 moves across its bond to C#1: a bend, or wag.", "shares_of_its_kinetic_energy": {"H#2": 0.88, "C#1": 0.08}, "moves_for_a_longest_of_1": {"C#1": "-0.04 0.08 0.00", "H#2": "0.10 -0.26 0.96"}, "changes_of_bonds_with_those_moves": {"H#2–Al#5": 0.96}, "direction_of_H#2's_move": "16° from the c axis", "isotopes_in_r²SCAN": [{"change": "D in place of H at H#2", "wavenumber_cm⁻¹": 1235, "shift_cm⁻¹": -412.0, "ratio_of_H's_to_D's": 1.334}, {"change": "¹³C in place of ¹²C at C#1", "wavenumber_cm⁻¹": 1642, "shift_cm⁻¹": -5.0}], "by_method_cm⁻¹": {"r²SCAN": 1647, "HSE06": 1657, "PBEsol": 1600, "RPBE": 1612}, "methods'_range_as_%_of_their_mean": 3.5}, {"r²SCAN_wavenumber_cm⁻¹": 1268, "degeneracy": 1, "lies": "45% above the host's phonon bands", "motion": "H#2 moves across its bond to C#1: a bend, or wag.", "shares_of_its_kinetic_energy": {"H#2": 0.91, "O#3": 0.05, "O#4": 0.03}, "moves_for_a_longest_of_1": {"H#2": "-0.88 -0.48 -0.02", "O#3": "0.01 0.05 0.03"}, "direction_of_H#2's_move": "89° from the c axis", "isotopes_in_r²SCAN": [{"change": "D in place of H at H#2", "no_value": "It then mixes with other modes, or no longer counts as local."}], "by_method_cm⁻¹": {"r²SCAN": 1268, "HSE06": 1284, "PBEsol": 1223, "RPBE": 1233}, "methods'_range_as_%_of_their_mean": 4.9}, {"r²SCAN_wavenumber_cm⁻¹": 949, "degeneracy": 1, "lies": "8% above the host's phonon bands", "shares_of_its_kinetic_energy": {"C#1": 0.6, "O#3": 0.21, "O#4": 0.08}, "moves_for_a_longest_of_1": {"C#1": "-0.37 -0.10 -0.92", "H#2": "0.35 -0.10 0.11", "O#3": "0.31 0.06 0.41", "O#4": "-0.06 -0.02 0.30", "Al#6": "0.07 -0.02 -0.02", "Al#7": "-0.05 0.04 -0.08"}, "changes_of_bonds_with_those_moves": {"C#1–O#3": 1.33, "C#1–O#4": 0.55, "C#1–Al#6": -0.48, "C#1–Al#7": 0.3}, "direction_of_C#1's_move": "23° from the c axis", "isotopes_in_r²SCAN": [{"change": "¹³C in place of ¹²C at C#1", "wavenumber_cm⁻¹": 927, "shift_cm⁻¹": -21.6}, {"change": "¹⁸O in place of ¹⁶O at O#3", "wavenumber_cm⁻¹": 938, "shift_cm⁻¹": -10.9}]}], "light_atoms_in_r²SCAN": [{"atom": "H#2", "neighbours_Å": {"C#1": 1.063, "Al#5": 1.811}, "angle_between_them_°": 110, "principal_axes": [{"axis": "-0.44 0.82 0.37", "force_constant_eV/Å²": 38.2, "own_wavenumber_cm⁻¹": 3209, "quartiles_cm⁻¹": [3320, 3320, 3320]}, {"axis": "0.12 -0.35 0.93", "force_constant_eV/Å²": 8.93, "own_wavenumber_cm⁻¹": 1552, "quartiles_cm⁻¹": [1650, 1650, 1650]}, {"axis": "0.89 0.45 0.05", "force_constant_eV/Å²": 5.49, "own_wavenumber_cm⁻¹": 1218, "quartiles_cm⁻¹": [1270, 1270, 1270]}], "harmonic_zero_point_energy_saved_by_D_meV": 105}, {"atom": "C#1", "neighbours_Å": {"H#2": 1.063, "O#3": 1.469, "O#4": 1.508, "Al#6": 2.142, "Al#7": 2.241}, "principal_axes": [{"axis": "-0.42 0.84 0.36", "force_constant_eV/Å²": 53.0, "own_wavenumber_cm⁻¹": 1096, "quartiles_cm⁻¹": [440, 590, 690]}, {"axis": "-0.45 0.15 -0.88", "force_constant_eV/Å²": 28.3, "own_wavenumber_cm⁻¹": 800, "quartiles_cm⁻¹": [490, 950, 950]}, {"axis": "0.79 0.53 -0.31", "force_constant_eV/Å²": 20.3, "own_wavenumber_cm⁻¹": 678, "quartiles_cm⁻¹": [420, 760, 830]}]}], "bonds_by_method_Å": {"C#1–H#2": {"r²SCAN": 1.063, "HSE06": 1.064, "PBEsol": 1.084, "RPBE": 1.072}}, "host_crystal": {"primitive_cell_Å": ["-4.7596 0.0000 0.0000", "2.3798 -4.1219 0.0000", "-2.3798 1.3740 4.3321"], "supercell_matrices": {"80 sites": [[-2, -2, 0], [-2, 0, 0], [0, 0, -2]]}}, "run_times": ["r²SCAN relaxation, force constants and local modes, in VASP, in the small cell (81 atoms): 2,364 s on 16 vCPUs (AMD EPYC).", "HSE06 relaxation and displacements, in VASP, in the small cell (81 atoms): 1,435 s on 16 vCPUs (AMD EPYC).", "PBEsol relaxation and displacements, in VASP, in the small cell (81 atoms): 338 s on 16 vCPUs (AMD EPYC).", "RPBE relaxation and displacements, in VASP, in the small cell (81 atoms): 277 s on 16 vCPUs (AMD EPYC).", "r²SCAN single point at another spin, in VASP, in the small cell (81 atoms): 85 s on 16 vCPUs (AMD EPYC)."]}